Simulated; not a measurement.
{"film": "amorphous In–Ga–Zn oxide (In:Ga:Zn = 1:3:2)", "defect": "an added N₂ molecule", "series": "N₂ molecules in amorphous In–Ga–Zn oxide (In:Ga:Zn = 1:3:2), from site to site", "method": "Plane-wave PAW DFT in our DFT code, at the one k-point (¼, ¼, ¼) and at the film's own fixed lattice. r²SCAN found the structures, with the middle of a smooth cutoff at 330 eV in the searches and then at 540 eV. HSE06, DD-PBE0 and HISS are single points at those structures, at 510 eV. DD-PBE0 has 1/ε∞ = 0.294 of exact exchange, by the film's calculated ε∞, and HISS is a double range-separated hybrid. An even number of electrons was relaxed without spin, and then tested for a lower magnetic state in r²SCAN, but not in the hybrids. \"HSE06, relaxed\" is no single point, but has each structure converged again in HSE06. At each charge DFT relaxed starting structures about the site. Where a first round of those gave a form of the wanted sort, with an even number of electrons, a learned potential proposed more. The lowest form of that sort was taken, which needn't be the lowest in the cell. Where hops were searched, it then settled, step by step, into any lower minimum that it reaches with its charge kept, either over less than 0.2 eV or, if that minimum is no hop away, by a way no higher than its lowest hop. The film wasn't annealed about it. Only whole, neutral N₂ was searched. The first starts lay within about 3.5 Å of the chosen O, and were followed wherever they relaxed to. No dispersion correction was added, which would lower a molecule's energy in the film. Its turning and rattling are treated as harmonic vibrations, which is crude in a wide void. A formation energy counts from the free molecule at rest. The edges are from a 2×2×2 mesh through Γ. Electrons that spread over more than a quarter of the atoms are the band's, and give no value. Atoms' charges and spins, lengths and harmonic wavenumbers are r²SCAN's, the last with all but the defect's own atoms held. A free energy adds the ideal gases, those atoms' modes and an O₂'s spin states, less the chosen O's three modes for each O of the film that those atoms include or replace, and no other change in the film's vibrations or edges. To see whether the glass itself had relaxed, each of r²SCAN's forms was undone and relaxed, which can miss a gain. A form one hop away wasn't, and may include one. It's the end of a hop that was recorded, and others may end lower. In, Ga and Zn count as bonded to O, F or N within 2.65, 2.35 and 2.5 Å, and to Cl within 0.35 more. Two anions are bonded within 2.1 Å, or 2.3 with Cl. A metal's count of O leaves out an added O₂. Its bond to O is broken or made if it passes that length by 0.15 Å on both sides. Coordinates are in Å from the middle of the defect's anions, or from the O that has most of a lone hole, as are a form's distances to the chosen site and to other forms. The film's change leaves out any atom that is added or taken out, with its bonds.", "film's_making": "The film is modelled by 8 cubic, periodic and stoichiometric cells of 168 atoms, with no surface and no hydrogen of their own. A learned potential cooled each from a melt, at 10 K/ps from 1,900 to 700 K, at no pressure. r²SCAN relaxed the cells to zero pressure, though a cube keeps a shear stress of about 1 GPa, and aged them: it put a vacancy (neutral, and +2) or a proton at each O, or a hydride beside each metal atom, relaxed, undid that and relaxed again, and kept any form that was over 0.04 eV lower with no O–O or metal–metal bond. A wider search can still find lower ones. A sputtered or ALD film isn't made so, and its structure may differ.", "known_errors": "At 30 sites of ten such defects in three compositions, r²SCAN's search was repeated with up to twice the starts and other random shakes. Of their 55 forms, 51 kept their energy within 0.05 eV. The other four differed by 0.3 to 0.5 eV (20 to 35% of r²SCAN's mean gap), two each way, so a search can miss a lower form. In cells four times as large, relaxed again in r²SCAN at the lower cutoff and with no new search, 55 formation energies moved by 0.13 eV, and 39 levels by 0.12 (root mean squares; both about 9% of that gap). Those of charged added O, of two holes and of two trapped electrons moved by up to 0.5. At the same structures, 16 r²SCAN levels differed in VASP by 0.04 eV, and 47 formation energies by 0.08 (root mean squares; 3 and 6% of that gap).", "lab_check": "No energy or level of this defect in an amorphous film was compared with a measurement, so those and their trends with composition are unchecked.", "cell": {"atoms": "In12 Ga36 Zn24 O96", "side_Å": 12.81, "film's_density_g/cm³": 5.48}, "site": "cell 2, site 167, an O that was chosen beside its cell's widest void", "cell's_gap_eV": {"r²SCAN": 1.63, "HSE06": 2.78, "DD-PBE0": 3.92, "HISS": 3.7, "HSE06, relaxed": 2.83}, "charges": [{"charge": "0", "starting_structures": "27", "it_is": "an N₂ molecule", "bonds": ["N–N at 1.094 Å"], "its_anions": [{"atom": "N", "its_metals_(and_how_many_O_each_has)": "none", "Bader_charge_e": -0.09}, {"atom": "N", "its_metals_(and_how_many_O_each_has)": "none", "Bader_charge_e": 0.01}], "from_the_chosen_site_Å": 2.56, "film's_change": {"furthest_move": "O by 0.23 Å"}, "atoms_within_3.5_Å_xyz": "N -0.18 0.50 0.13; N 0.18 -0.50 -0.13; O -0.43 -1.63 2.17; O 2.34 0.15 1.50; O -2.70 -0.82 0.17; Zn 0.10 2.55 -1.42; O 0.78 1.15 -2.57; O -1.94 1.34 -1.82; Ga -2.15 -0.92 1.95; O -1.07 -1.67 -2.44; Ga 2.26 0.18 -2.24; Ga 2.15 1.98 1.27; O 1.99 -1.62 -2.01; O 1.50 2.93 -0.12; Ga -3.15 0.80 -0.57; Ga 0.43 -2.63 -2.07; O -1.79 0.73 2.82; In 1.31 -0.69 3.11; Ga -1.04 2.38 2.33; O 0.84 2.08 2.68", "its_own_atoms'_wavenumbers_cm⁻¹": [2390, 226, 214, 204, 177, 92], "formation_energy_eV": {"r²SCAN": 0.75, "HSE06": 1.14, "DD-PBE0": 1.11, "HISS": 1.03, "HSE06, relaxed": 1.14}, "to_add_for_a_free_energy_eV": {"against": "1 bar of N₂", "100 °C": 0.59}}], "note_on_the_runs": "A run of rough relaxations has up to four, with the time of all and the steps of the longest.", "run_times": ["rough r²SCAN relaxations of a search, in our DFT code, 8 runs (168 to 170 atoms): 81 to 1,926 s each on 4 vCPUs (AMD EPYC, Intel Xeon).", "relaxations with a learned potential, and not DFT (170 atoms): 5 s on one shared H100.", "r²SCAN relaxation and single point, in our DFT code, 2 runs (168 to 170 atoms): 171 to 315 s each on 8 vCPUs (AMD EPYC, Intel Xeon).", "single points in HSE06, DD-PBE0, HISS, with the search for lower states, in our DFT code (170 atoms): 48 s on one H100.", "HSE06 relaxation and single point, in our DFT code, 2 runs (168 to 170 atoms): 20 to 25 s each on one H100.", "r²SCAN force constants by finite differences, in our DFT code, 2 runs (168 to 170 atoms): 218 to 839 s each on 8 vCPUs (AMD EPYC, Intel Xeon).", "the molecule N₂ in each method, with its modes, in our DFT code (2 atoms): 301 s on 8 vCPUs (Intel Xeon).", "rough r²SCAN relaxations of a search, in our DFT code (168 atoms): 31 s on 8 vCPUs (AMD EPYC).", "single points in HSE06, DD-PBE0, HISS, with the search for lower states, in our DFT code (168 atoms): 41 s on one H200.", "single points in r²SCAN, HSE06, DD-PBE0, HISS, with the search for lower states, in our DFT code (168 atoms): 127 s on one H200.", "single points in HSE06, with the search for lower states, in our DFT code (168 atoms): 43 s on one H200."]}